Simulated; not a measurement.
{"formula": "Ag2CrO4", "space_group": "Fd-3m", "property": "effective masses", "method": {"name": "r²SCAN without spin–orbit coupling or phonons, as the bare bands' conductivity masses, averaged over each edge's carriers at 300 K", "program": "The DFT code and BoltzTraP2 26.3.1", "known_error": "In our tests against HSE06 with spin–orbit coupling, r²SCAN's mean masses were 8% off for the electrons of 12 semiconductors and 13% off for the holes of nine, which were mostly too light."}, "notes": ["The distance to the next band is the least at one k-point, among the states within 0.1 eV of the edge.", "Spin–orbit coupling splits a degenerate valence top, and in our tests on nine cubic crystals made the holes' density-of-states mass 1.8 times lighter.", "The remaining notes are on the crystal's structure and ground state.", "The gap in r²SCAN is typically 20 to 30% too narrow, by our tests."], "values": {"electron_mass_mₑ": 2.2, "electron_density_of_states_mass_mₑ": 5.1, "effective_density_of_conduction_states_at_300_K_per_cm3": 2.9e+20, "conduction_bottom_at": "Γ", "distance_to_the_next_conduction_band_eV": 0.0, "hole_mass_mₑ": 1.8, "hole_density_of_states_mass_mₑ": 3.9, "effective_density_of_valence_states_at_300_K_per_cm3": 1.9e+20, "valence_top_at": "Γ", "distance_to_the_next_valence_band_eV": 0.0}, "structure": {"origin_choice": 2, "cell": {"a": 8.991}, "sites": [["Ag", "16c", 0, 0, 0], ["Cr", "8b", 0.375, 0.375, 0.375], ["O", "32e", 0.2686, 0.2686, 0.2686]], "relaxed_in": "r²SCAN", "starting_structure": "a guess, made by putting other elements into another crystal's structure, and relaxing or resizing it with learned potentials"}, "ground_state": {"method": "r²SCAN", "program": "dft", "energy_above_hull_meV_per_atom": 0, "magnetic_order": "none"}, "notes_on_the_results": {"notes": ["Two bands meet at the conduction bottom.", "Three bands meet at the valence top."]}, "run_times": {"this_property": ["r²SCAN single point with band energies (14 atoms, 4×4×4 k-mesh, bands at 20 k-points): 8 s on 4 vCPUs (AMD EPYC).", "r²SCAN single point with band energies, 4 runs (14 atoms, 4×4×4 k-mesh): from 10 s (bands at 126 k-points) to 16 s (bands at 320 k-points) on 16 vCPUs (AMD EPYC), summing to 49 s.", "BoltzTraP2, band interpolation and Boltzmann transport (14 atoms, 7 bands, 230 irreducible k-points): 8 s on 4 vCPUs (Intel Xeon).", "Together these used 14 vCPU-minutes."]}}